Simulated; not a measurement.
{"series": "The 180° wall on (010), with the tetragonal pattern reversed and the polar layers in register, which is locally Pbca, moving so that the threefold oxygens pass through the cations' plane, into the next tetrahedron along c, in HfO₂, on its own relaxed lattice, with a defect at (0, 0, 0) and (0.25, −0.25, −0.25) of the non-polar parent's cell, in a supercell of 168 sites", "what_changes": "the defect", "about": "These values are gathered from the members' own records, and the series may have further members that aren't given here. A pair of members is compared in the methods that have both. The methods disagree on it if two put it in opposite orders, each by more than any stated margin, and it's otherwise too close to tell if one is within that margin. Signs are counted likewise. A percentage is null where the mean size is within the margin. Agreement between methods doesn't show that they're right.", "quantities": [{"quantity": "the defect's binding energy to the wall, in eV", "methods_and_checks": ["Plane-wave PAW DFT at 0 K in the DFT code. The structures are r²SCAN+rVV10's, and the other methods are single points on those, scaled to their own lattices. No measured binding energy was found. In cells of 1.5 to 2.25 times the area, those of 54 cases in wurtzites changed on average by 7% of their mean size (one more took another form), three in PbTiO₃ by 27% and nine in HfO₂ by 23%."], "members": [{"member": "Al in place of Hf paired with a vacancy of O, with a charge of +1", "r²SCAN+rVV10": -0.004, "r²SCAN": -0.004, "PBEsol": -0.004, "LDA": -0.004, "HSE06": -0.005}, {"member": "Gd in place of Hf paired with a vacancy of O, with a charge of +1", "note": "Deep in B the defect shifted 1 of the rows beside it by over a third of a reversal. In 2 of the 6 relaxed structures, which are marked below, a host atom lies over 1 Å from its place in the clean cell, so the defect has changed its form there. Any value that rests on them includes that change, which in so narrow a cell can take in a whole layer of oxygen. Such a layer can be half reversed, so the wall's stated distances are then only nominal, a lower form at one place may have been refused as another's, and one step's barrier isn't like for like with other defects'. Deep in A the search also found a form that is 0.42 eV lower in r²SCAN+rVV10. It isn't counted, since an atom had hopped or too much of the host had moved, so the form that is counted is only metastable.", "r²SCAN+rVV10": -0.059, "r²SCAN": -0.062, "PBEsol": -0.055, "LDA": -0.053, "HSE06": -0.062}, {"member": "Si in place of Hf paired with a vacancy of O, neutral", "note": "Deep in A the defect shifted 1 of the rows beside it by over a third of a reversal. Deep in B the defect shifted 1 of the rows beside it by over a third of a reversal. ", "r²SCAN+rVV10": -0.023, "r²SCAN": -0.023, "PBEsol": -0.02, "LDA": -0.02, "HSE06": -0.023}, {"member": "Ta in place of Hf paired with N in place of O, neutral", "r²SCAN+rVV10": -0.004, "r²SCAN": -0.005, "PBEsol": -0.004, "LDA": -0.003, "HSE06": -0.005}, {"member": "Y in place of Hf paired with a vacancy of O, with a charge of +1", "note": "Deep in B the defect shifted 1 of the rows beside it by over a third of a reversal. In 2 of the 6 relaxed structures, which are marked below, a host atom lies over 1 Å from its place in the clean cell, so the defect has changed its form there. Any value that rests on them includes that change, which in so narrow a cell can take in a whole layer of oxygen. Such a layer can be half reversed, so the wall's stated distances are then only nominal, a lower form at one place may have been refused as another's, and one step's barrier isn't like for like with other defects'.", "r²SCAN+rVV10": -0.056, "r²SCAN": -0.057, "PBEsol": -0.053, "LDA": -0.052, "HSE06": -0.058}], "agreement": {"margin": 0.02, "all methods": {"on_each_member's_sign": {"agree": 2, "disagree": 0, "too_close_to_tell": 3}, "on_each_pair's_order": {"agree": 6, "disagree": 0, "too_close_to_tell": 4}}, "r²SCAN against r²SCAN+rVV10": {"on_each_member's_sign": {"agree": 3, "disagree": 0, "too_close_to_tell": 2}, "on_each_pair's_order": {"agree": 6, "disagree": 0, "too_close_to_tell": 4}, "mean_difference": -0.001, "mean_absolute_difference_as_percent_of_the_mean_size": 3.4, "mean_absolute_difference_in_changes_between_members_as_percent_of_their_mean_size": 4.3}, "PBEsol against r²SCAN+rVV10": {"on_each_member's_sign": {"agree": 2, "disagree": 0, "too_close_to_tell": 3}, "on_each_pair's_order": {"agree": 6, "disagree": 0, "too_close_to_tell": 4}, "mean_difference": 0.002, "mean_absolute_difference_as_percent_of_the_mean_size": 6.8, "mean_absolute_difference_in_changes_between_members_as_percent_of_their_mean_size": 6.8}, "LDA against r²SCAN+rVV10": {"on_each_member's_sign": {"agree": 2, "disagree": 0, "too_close_to_tell": 3}, "on_each_pair's_order": {"agree": 6, "disagree": 0, "too_close_to_tell": 4}, "mean_difference": 0.0028, "mean_absolute_difference_as_percent_of_the_mean_size": 9.6, "mean_absolute_difference_in_changes_between_members_as_percent_of_their_mean_size": 9.3}, "HSE06 against r²SCAN+rVV10": {"on_each_member's_sign": {"agree": 3, "disagree": 0, "too_close_to_tell": 2}, "on_each_pair's_order": {"agree": 6, "disagree": 0, "too_close_to_tell": 4}, "mean_difference": -0.0014, "mean_absolute_difference_as_percent_of_the_mean_size": 4.8, "mean_absolute_difference_in_changes_between_members_as_percent_of_their_mean_size": 4.3}}}, {"quantity": "the highest climb to pass the defect, in the harder direction, less the clean wall's barrier, in eV", "methods_and_checks": ["Plane-wave PAW DFT at 0 K in the DFT code. The structures are r²SCAN+rVV10's, and the other methods are single points on those, scaled to their own lattices. These barriers are for a periodic cell, and none has been checked against a measurement. In AlN eight defects' effects on one changed by 100% of their mean size, on average, in a cell of twice the area."], "members": [{"member": "Al in place of Hf paired with a vacancy of O, with a charge of +1", "note": "Band 2 has a well on its way. Between its images the highest climbs, upwards and downwards, are 1.23 and 0.68 eV in r²SCAN+rVV10, while the other values count only its top and its ends. Switching carries one part of the defect along, and a wall that leaves it behind wasn't calculated.", "r²SCAN+rVV10": 0.954, "r²SCAN": 0.928, "PBEsol": 0.885, "LDA": 0.935, "HSE06": 0.947}, {"member": "Gd in place of Hf paired with a vacancy of O, with a charge of +1", "note": "Deep in B the defect shifted 1 of the rows beside it by over a third of a reversal. In 2 of the 6 relaxed structures, which are marked below, a host atom lies over 1 Å from its place in the clean cell, so the defect has changed its form there. Any value that rests on them includes that change, which in so narrow a cell can take in a whole layer of oxygen. Such a layer can be half reversed, so the wall's stated distances are then only nominal, a lower form at one place may have been refused as another's, and one step's barrier isn't like for like with other defects'. Deep in A the search also found a form that is 0.42 eV lower in r²SCAN+rVV10. It isn't counted, since an atom had hopped or too much of the host had moved, so the form that is counted is only metastable. Band 3 has more humps than its images resolve, so a lower form or path may have been missed. Switching carries one part of the defect along, and a wall that leaves it behind wasn't calculated.", "r²SCAN": 0.65, "PBEsol": 0.615, "LDA": 0.701, "HSE06": 0.688}, {"member": "Si in place of Hf paired with a vacancy of O, neutral", "note": "Deep in A the defect shifted 1 of the rows beside it by over a third of a reversal. Deep in B the defect shifted 1 of the rows beside it by over a third of a reversal. Band 2 has more humps than its images resolve, so a lower form or path may have been missed. Switching carries one part of the defect along, and a wall that leaves it behind wasn't calculated.", "r²SCAN+rVV10": 0.676, "r²SCAN": 0.782, "PBEsol": 0.659, "LDA": 0.545, "HSE06": 0.793}, {"member": "Ta in place of Hf paired with N in place of O, neutral", "note": "Switching carries one part of the defect along, and a wall that leaves it behind wasn't calculated.", "r²SCAN+rVV10": 0.434, "r²SCAN": 0.46, "PBEsol": 0.392, "LDA": 0.385, "HSE06": 0.469}, {"member": "Y in place of Hf paired with a vacancy of O, with a charge of +1", "note": "Deep in B the defect shifted 1 of the rows beside it by over a third of a reversal. In 2 of the 6 relaxed structures, which are marked below, a host atom lies over 1 Å from its place in the clean cell, so the defect has changed its form there. Any value that rests on them includes that change, which in so narrow a cell can take in a whole layer of oxygen. Such a layer can be half reversed, so the wall's stated distances are then only nominal, a lower form at one place may have been refused as another's, and one step's barrier isn't like for like with other defects'. Band 3 has more humps than its images resolve, so a lower form or path may have been missed. Switching carries one part of the defect along, and a wall that leaves it behind wasn't calculated.", "r²SCAN": 0.556, "PBEsol": 0.518, "LDA": 0.595, "HSE06": 0.583}]}, {"quantity": "the barrier of the step through the defect, as the mean of its two directions, less the clean wall's, in eV", "methods_and_checks": ["Plane-wave PAW DFT at 0 K in the DFT code. The structures are r²SCAN+rVV10's, and the other methods are single points on those, scaled to their own lattices. These barriers are for a periodic cell, and none has been checked against a measurement. In AlN eight defects' effects on one changed by 100% of their mean size, on average, in a cell of twice the area."], "members": [{"member": "Gd in place of Hf paired with a vacancy of O, with a charge of +1", "note": "Deep in B the defect shifted 1 of the rows beside it by over a third of a reversal. In 2 of the 6 relaxed structures, which are marked below, a host atom lies over 1 Å from its place in the clean cell, so the defect has changed its form there. Any value that rests on them includes that change, which in so narrow a cell can take in a whole layer of oxygen. Such a layer can be half reversed, so the wall's stated distances are then only nominal, a lower form at one place may have been refused as another's, and one step's barrier isn't like for like with other defects'. Deep in A the search also found a form that is 0.42 eV lower in r²SCAN+rVV10. It isn't counted, since an atom had hopped or too much of the host had moved, so the form that is counted is only metastable. Band 3 has more humps than its images resolve, so a lower form or path may have been missed. Switching carries one part of the defect along, and a wall that leaves it behind wasn't calculated.", "r²SCAN": 0.337, "PBEsol": 0.297, "LDA": 0.284, "HSE06": 0.339}, {"member": "La in place of Hf paired with a vacancy of O, with a charge of +1", "note": "Deep in B the defect shifted 2 of the rows beside it by over a third of a reversal. In 1 of the 9 states, which are marked below, the vacancy's layer has mostly reversed by the other route, which amounts to a hop with the wall a step from where it's said to be. Their energies include that hop, so no binding, barrier or difference between the domains is given that would rest on them. In 3 of the 6 relaxed structures, which are marked below, a host atom lies over 1 Å from its place in the clean cell, so the defect has changed its form there. Any value that rests on them includes that change, which in so narrow a cell can take in a whole layer of oxygen. Such a layer can be half reversed, so the wall's stated distances are then only nominal, a lower form at one place may have been refused as another's, and one step's barrier isn't like for like with other defects'. Deep in A the search also found a form that is 0.53 eV lower in r²SCAN+rVV10. It isn't counted, since an atom had hopped or too much of the host had moved, so the form that is counted is only metastable. A changed form is counted elsewhere, and may be much like one that runs on into a hop in a domain. So no binding, highest climb or difference between the domains is given. Band 3 has more humps than its images resolve, so a lower form or path may have been missed. Band 3 passes a form that lies at least 120 meV below both its ends (11% of its height), which the values leave out. Band 3 has a well on its way. Between its images the highest climbs, upwards and downwards, are 1.00 and 1.08 eV in r²SCAN+rVV10, while the other values count only its top and its ends. Switching carries one part of the defect along, and a wall that leaves it behind wasn't calculated.", "r²SCAN": 0.326, "PBEsol": 0.299, "LDA": 0.295, "HSE06": 0.326}, {"member": "Si in place of Hf paired with a vacancy of O, neutral", "note": "Deep in A the defect shifted 1 of the rows beside it by over a third of a reversal. Deep in B the defect shifted 1 of the rows beside it by over a third of a reversal. Band 2 has more humps than its images resolve, so a lower form or path may have been missed. Switching carries one part of the defect along, and a wall that leaves it behind wasn't calculated.", "r²SCAN+rVV10": -0.168, "r²SCAN": -0.156, "PBEsol": -0.133, "LDA": -0.2, "HSE06": -0.223}, {"member": "Sr in place of Hf paired with a vacancy of O, neutral", "note": "Deep in B the defect shifted 2 of the rows beside it by over a third of a reversal. In 1 of the 9 states, which are marked below, the vacancy's layer has mostly reversed by the other route, which amounts to a hop with the wall a step from where it's said to be. Their energies include that hop, so no binding, barrier or difference between the domains is given that would rest on them. In 3 of the 6 relaxed structures, which are marked below, a host atom lies over 1 Å from its place in the clean cell, so the defect has changed its form there. Any value that rests on them includes that change, which in so narrow a cell can take in a whole layer of oxygen. Such a layer can be half reversed, so the wall's stated distances are then only nominal, a lower form at one place may have been refused as another's, and one step's barrier isn't like for like with other defects'. Deep in A the search also found a form that is 0.44 eV lower in r²SCAN+rVV10. It isn't counted, since an atom had hopped or too much of the host had moved, so the form that is counted is only metastable. A changed form is counted elsewhere, and may be much like one that runs on into a hop in a domain. So no binding, highest climb or difference between the domains is given. Band 3 has more humps than its images resolve, so a lower form or path may have been missed. Band 3 passes a form that lies at least 72 meV below both its ends (7% of its height), which the values leave out. Band 3 has a well on its way. Between its images the highest climbs, upwards and downwards, are 0.98 and 1.07 eV in r²SCAN+rVV10, while the other values count only its top and its ends. Switching carries one part of the defect along, and a wall that leaves it behind wasn't calculated.", "r²SCAN": 0.333, "PBEsol": 0.287, "LDA": 0.258, "HSE06": 0.335}, {"member": "Ta in place of Hf paired with N in place of O, neutral", "note": "Switching carries one part of the defect along, and a wall that leaves it behind wasn't calculated.", "r²SCAN+rVV10": 0.217, "r²SCAN": 0.233, "PBEsol": 0.178, "LDA": 0.153, "HSE06": 0.232}, {"member": "Y in place of Hf paired with a vacancy of O, with a charge of +1", "note": "Deep in B the defect shifted 1 of the rows beside it by over a third of a reversal. In 2 of the 6 relaxed structures, which are marked below, a host atom lies over 1 Å from its place in the clean cell, so the defect has changed its form there. Any value that rests on them includes that change, which in so narrow a cell can take in a whole layer of oxygen. Such a layer can be half reversed, so the wall's stated distances are then only nominal, a lower form at one place may have been refused as another's, and one step's barrier isn't like for like with other defects'. Band 3 has more humps than its images resolve, so a lower form or path may have been missed. Switching carries one part of the defect along, and a wall that leaves it behind wasn't calculated.", "r²SCAN": 0.363, "PBEsol": 0.315, "LDA": 0.293, "HSE06": 0.368}]}]}